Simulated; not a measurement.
{"property": "how strain changes a point defect's energies", "host": "monoclinic HfO2", "formula": "HfO2", "defect": "La on a site of Hf paired with an interstitial H", "symbol": "La_Hf–H_i", "method": "Plane-wave PAW DFT, in a supercell of 144 sites with one k-point away from Γ, Gaussian smearing of 0.01 eV and no symmetry, at 0 K and without vibrations, dispersion or spin–orbit coupling. Each charge starts from its own lowest site, structure and spin, which a search of many sites, rebonded shapes and random moves had found in r²SCAN and HSE06, without strain and with an older build. HSE06 relaxed the atoms to 0.005 eV/Å without strain, and to 0.01 at each strain of the series. DD-r²SCAN and r²SCAN each moved the atoms again, without strain. Each method has its own lattice and elastic constants, and its cutoff's middle is 510 eV in HSE06, 570 eV in DD-r²SCAN and 570 eV in r²SCAN. DD-r²SCAN is a dielectric-dependent global hybrid on r²SCAN, whose 22.0% of exact exchange is the inverse of r²SCAN's optical permittivity. Each relaxed cell was searched for lower electronic states, with an open shell's net spin held. A strained one starts from the unstrained structure and magnetic order, so another form may come lower under strain. Dipoles come from the stress less the perfect supercell's, averaged over the defect's own symmetry. Charged formation energies have Kumagai and Oba's correction, with r²SCAN's static permittivity and its slope in the strain. Their dipoles take the band edge's own slope, in place of the program's estimated offset.", "known_error": "Against measurements, and as a share of their mean size, HSE06 missed the volumes of 12 dopants in Si, Ge, GaAs and diamond by 20% on average, the pressure shifts of 16 levels in Si, Ge, GaAs and InP by 19%, and the traceless dipoles of 6 defects in Si and diamond by 26%, with every clear sign right. Most of those levels' shifts are largely the band's own. No other host was checked, and so no oxide or nitride.", "definitions": "Strain and stress are positive in tension. The conventional cell's a lies along x and its b in the plane of x and y, and tensors are listed as xx, yy, zz, yz, xz and xy. The elastic dipole is minus the formation energy's slope in the strain, with the atoms' chemical potentials fixed. The relaxation volume is that energy's slope in the pressure, where 1 Å³ is 6.24 meV/GPa. It's the crystal's change of volume at a fixed number of sites. An atom's listed neighbours are only its nearest, and may leave out bonds that are over about a tenth longer. A charged defect's values depend on where its electrons go, and have the Fermi level tied to the valence band's top unless they name the conduction band. Where a strain splits either edge, dipoles and slopes take its mean, while the series takes the highest valence state and the lowest conduction one. Under biaxial strain the crystal is a film on the named plane with a free face, and under uniaxial stress a bar along the named direction with free sides, both by linear elasticity. The values hold only for the printed form and its copies under the host's symmetry. Any form on an unlike site or along an unlike bond wasn't strained, though it can lie close in energy and have slopes of the other sign.", "notes": ["By the search it can also take the charge +2, at which it wasn't strained.", "All the methods share a supercell and k-point that needn't have the host's symmetry. Where an unpaired electron has nearly equal orbitals to choose from, that can pick one or turn the dipole.", "At a biaxial strain of -2% in HSE06, the charge -2 may have changed its form, as an atom moved 0.70 Å and its energy is 38 meV lower than the stresses account for."], "host_crystal": {"space_group": "P2_1/c", "a_b_c_Å": {"HSE06": [5.127, 5.174, 5.302], "DD-r²SCAN": [5.102, 5.164, 5.274], "r²SCAN": [5.113, 5.182, 5.295]}, "β_in_HSE06_degrees": 99.6, "volume_per_atom_Å3": {"HSE06": 11.56, "DD-r²SCAN": 11.42, "r²SCAN": 11.53}, "bulk_modulus_GPa": {"HSE06": 209, "DD-r²SCAN": 202, "r²SCAN": 195}, "elastic_constants_in_HSE06_GPa": {"C11": 358, "C12": 180, "C13": 107, "C15": 45, "C22": 421, "C23": 174, "C25": -9, "C33": 305, "C35": 2, "C44": 97, "C46": -11, "C55": 101, "C66": 141}, "band_gap_eV": {"HSE06": 5.72, "DD-r²SCAN": 6.59, "r²SCAN": 4.59}, "gap_under_pressure_meV_per_GPa": {"HSE06": 0.4, "DD-r²SCAN": 7.8, "r²SCAN": 5.4}, "dipole_to_add_per_unit_charge_for_the_conduction_band_in_HSE06_eV": [0.9, 1.7, -2.1, 0.0, -2.7, 0.0]}, "states": [{"charge": 1, "net_spin_μB": 1, "structure_in_HSE06": {"point_group_within_0.04_Å": "1", "in_words": "One La has 7 O at 2.28 to 2.45 Å, and lies 0.21 Å from a site of Hf, which in the perfect crystal has 7 neighbours at a mean 2.15 Å. One H lies between the sites, with 1 O at 0.97 Å. The host's other largest moves are O by 0.52 Å and O by 0.35 Å. The largest moments, in μB, are 0.45 on O and 0.42 on O.", "nearest_atoms_Å": ["La -0.34 -1.39 0.03", "H 0.35 1.37 -0.06", "O 0.72 0.62 -0.55", "O -1.23 -2.83 -1.49", "O 1.79 -2.26 0.44", "O -1.64 -2.88 1.31", "O 0.39 -0.52 2.11", "O -2.05 -0.05 1.11", "O -1.56 -0.11 -1.66", "O 3.65 -2.68 1.32"]}, "Bader_charges_and_volumes_in_HSE06": "La +2.21 e and 16.5 Å³; H +0.61 e and 1.5 Å³; the perfect host's Hf +2.77 e and 9.8 Å³; the perfect host's O -1.39 e and 12.5 Å³", "elastic_dipole_eV": {"HSE06": [16.6, 26.5, 19.2, -0.1, 3.5, 5.6], "DD-r²SCAN": [16.1, 27.6, 16.9, 0.0, 4.4, 5.7], "r²SCAN": [16.0, 26.5, 16.8, -0.2, 4.2, 5.7]}, "relaxation_volume_Å3": {"HSE06": 14.2, "DD-r²SCAN": 12.7, "r²SCAN": 13.2}, "relaxation_volume_with_the_Fermi_level_at_the_conduction_band_Å3": {"HSE06": 14.2, "DD-r²SCAN": 13.9, "r²SCAN": 14.1}, "slopes_of_the_formation_energy": {"meV_per_%_of_biaxial_strain": {"(0 0 1)": {"HSE06": -242, "DD-r²SCAN": -262, "r²SCAN": -252}}, "meV_per_%_of_strain_under_uniaxial_stress": {"[1 0 0]": {"HSE06": -23, "DD-r²SCAN": -15, "r²SCAN": -20}}}}, {"charge": 0, "net_spin_μB": 0, "structure_in_HSE06": {"point_group_within_0.1_Å": "1", "in_words": "One La has 7 O at 2.24 to 2.49 Å, and lies 0.15 Å from a site of Hf, which in the perfect crystal has 7 neighbours at a mean 2.15 Å. One H lies between the sites, with 1 O at 0.97 Å. The host's other largest moves are O by 0.37 Å.", "nearest_atoms_Å": ["La -0.16 -0.09 -1.40", "H 0.17 0.07 1.38", "O 0.52 -0.71 0.92", "O 0.98 -1.91 -2.04", "O 1.76 0.95 -0.90", "O -1.01 1.42 -2.88", "O -1.43 1.46 -0.04", "O -1.42 -1.32 -3.06", "O -1.84 -1.40 -0.21"]}, "Bader_charges_and_volumes_in_HSE06": "La +2.19 e and 16.3 Å³; H +0.60 e and 1.7 Å³", "elastic_dipole_eV": {"HSE06": [21.8, 23.5, 15.7, 0.1, 2.9, 0.5], "DD-r²SCAN": [21.8, 24.6, 14.4, 0.2, 3.7, 0.5], "r²SCAN": [21.3, 23.8, 14.1, 0.2, 3.6, 0.6]}, "relaxation_volume_Å3": {"HSE06": 14.3, "DD-r²SCAN": 13.6, "r²SCAN": 13.9}, "slopes_of_the_formation_energy": {"meV_per_%_of_biaxial_strain": {"(0 0 1)": {"HSE06": -299, "DD-r²SCAN": -316, "r²SCAN": -305}}, "meV_per_%_of_strain_under_uniaxial_stress": {"[1 0 0]": {"HSE06": -94, "DD-r²SCAN": -90, "r²SCAN": -88}}}}, {"charge": -2, "net_spin_μB": 0, "structure_in_HSE06": {"point_group_within_0.1_Å": "1", "in_words": "One La has 7 O at 2.24 to 2.49 Å and 1 H at 2.60 Å, and lies 0.22 Å from a site of Hf, which in the perfect crystal has 7 neighbours at a mean 2.15 Å. One H lies between the sites, with 2 Hf at 2.06 to 2.09 Å, 4 O at 2.24 to 2.31 Å and 1 La at 2.60 Å. One O has 2 Hf at 1.98 to 2.08 Å, 1 La at 2.28 Å and 1 H at 2.31 Å, and lies 0.74 Å from a site of O, which in the perfect crystal has 3 neighbours at a mean 2.08 Å.", "nearest_atoms_Å": ["La 1.29 0.64 -0.03", "O -0.15 -0.91 -0.88", "H -1.11 0.24 0.87", "Hf -1.41 -1.78 0.37", "Hf -1.81 0.30 2.81", "Hf -1.00 0.24 -2.38", "O -2.60 1.85 1.53", "O 0.30 2.53 0.64", "O -0.74 -1.39 2.37", "O -3.13 -0.77 1.32", "O 2.23 -0.89 1.46", "O 0.62 1.45 -2.14", "O 2.71 -0.92 -1.37", "O 2.66 1.86 1.65", "O 3.10 1.91 -1.17"]}, "Bader_charges_and_volumes_in_HSE06": "La +2.16 e and 16.2 Å³; H -0.58 e and 6.6 Å³; O -1.35 e and 11.8 Å³", "elastic_dipole_eV": {"HSE06": [23.9, 20.2, 16.7, -0.7, 3.1, -4.0], "DD-r²SCAN": [25.6, 20.7, 20.2, -0.6, 3.6, -3.9], "r²SCAN": [24.6, 20.1, 19.1, -0.7, 3.5, -3.8]}, "relaxation_volume_Å3": {"HSE06": 15.0, "DD-r²SCAN": 17.1, "r²SCAN": 17.0}, "relaxation_volume_with_the_Fermi_level_at_the_conduction_band_Å3": {"HSE06": 14.9, "DD-r²SCAN": 14.6, "r²SCAN": 15.2}, "slopes_of_the_formation_energy": {"meV_per_%_of_biaxial_strain": {"(0 0 1)": {"HSE06": -277, "DD-r²SCAN": -260, "r²SCAN": -255}}, "meV_per_%_of_strain_under_uniaxial_stress": {"[1 0 0]": {"HSE06": -125, "DD-r²SCAN": -141, "r²SCAN": -133}}}}], "levels": [{"transition": "(+1/0)", "notes": ["In r²SCAN it lies outside the gap."], "above_the_valence_band_eV": {"HSE06": 0.51, "DD-r²SCAN": 0.96, "r²SCAN": -0.06}, "growth_of_its_distance_from_the_valence_band_meV_per_GPa": {"HSE06": 1, "DD-r²SCAN": 6, "r²SCAN": 4}, "growth_of_its_distance_from_the_conduction_band_meV_per_GPa": {"HSE06": -1, "DD-r²SCAN": 2, "r²SCAN": 2}}, {"transition": "(0/-2)", "above_the_valence_band_eV": {"HSE06": 4.2, "DD-r²SCAN": 4.64, "r²SCAN": 3.36}, "growth_of_its_distance_from_the_valence_band_meV_per_GPa": {"HSE06": 2, "DD-r²SCAN": 11, "r²SCAN": 10}, "growth_of_its_distance_from_the_conduction_band_meV_per_GPa": {"HSE06": -2, "DD-r²SCAN": -3, "r²SCAN": -4}}], "agreement_of_the_methods": "Each of the defect's volumes and slopes has 3 methods. Of the 14 that aren't close to zero, they agree on every sign, and their range is a median 9% of the largest size. They agree on the order of the charges' volumes.", "series_in_HSE06": {"hydrostatic_pressure": {"volume_change_%": [-1.5, 0.0, 1.5], "pressure_GPa": [3.05, 0.0, -3.16], "band_gap_eV": [5.732, 5.718, 5.723], "charge_+1": {"change_in_formation_energy_meV": [251, 0, -298], "the_same_at_the_conduction_band_meV": [265, 0, -293], "mean_distance_from_La_to_its_7_nearest_O_Å": [2.354, 2.366, 2.381], "mean_distance_from_H_to_its_1_nearest_O_Å": [0.971, 0.973, 0.974]}, "charge_0": {"change_in_formation_energy_meV": [263, 0, -292], "mean_distance_from_La_to_its_7_nearest_O_Å": [2.355, 2.364, 2.375], "mean_distance_from_H_to_its_1_nearest_O_Å": [0.971, 0.973, 0.974]}, "charge_-2": {"change_in_formation_energy_meV": [313, 0, -280], "mean_distance_from_La_to_its_7_nearest_O_Å": [2.374, 2.382, 2.389], "mean_distance_from_H_to_its_2_nearest_Hf_Å": [2.07, 2.076, 2.079]}, "(+1/0)_above_the_valence_band_eV": [0.521, 0.515], "(0/-2)_above_the_valence_band_eV": [4.224, 4.205]}, "biaxial_strain_on_(0 0 1)": {"strain_%": [-2.0, -1.0, 0.0, 1.0, 2.0], "stress_GPa": [-8.91, -4.41, 0.0, 4.24, 8.28], "volume_change_per_unit_strain": 1.08, "band_gap_eV": [5.882, 5.782, 5.718, 5.67, 5.63], "rise_of_the_valence_top_beyond_its_mean_slope_meV": [-37, -8, 0, -7, -28], "charge_+1": {"change_in_formation_energy_meV": [448, 234, 0, -246, -498], "the_same_at_the_conduction_band_meV": [612, 298, 0, -294, -587], "mean_distance_from_La_to_its_7_nearest_O_Å": [2.355, 2.359, 2.366, 2.374, 2.383], "mean_distance_from_H_to_its_1_nearest_O_Å": [0.973, 0.972, 0.973, 0.972, 0.973]}, "charge_0": {"change_in_formation_energy_meV": [593, 300, 0, -298, -591], "mean_distance_from_La_to_its_7_nearest_O_Å": [2.352, 2.357, 2.364, 2.373, 2.382], "mean_distance_from_H_to_its_1_nearest_O_Å": [0.976, 0.974, 0.973, 0.972, 0.971]}, "charge_-2": {"change_in_formation_energy_meV": [446, 285, 0, -269, -524], "mean_distance_from_La_to_its_7_nearest_O_Å": [2.39, 2.378, 2.382, 2.386, 2.391], "mean_distance_from_H_to_its_2_nearest_Hf_Å": [2.419, 2.097, 2.076, 2.064, 2.054]}}, "uniaxial_stress_along_[1 0 0]": {"strain_%": [-1.0, 0.0, 1.0], "stress_GPa": [-2.48, 0.0, 2.59], "volume_change_per_unit_strain": 0.49, "band_gap_eV": [5.737, 5.718, 5.7], "charge_+1": {"change_in_formation_energy_meV": [15, 0, -31], "the_same_at_the_conduction_band_meV": [33, 0, -49], "mean_distance_from_La_to_its_7_nearest_O_Å": [2.362, 2.366, 2.37], "mean_distance_from_H_to_its_1_nearest_O_Å": [0.971, 0.973, 0.974]}, "charge_0": {"change_in_formation_energy_meV": [87, 0, -101], "mean_distance_from_La_to_its_7_nearest_O_Å": [2.362, 2.364, 2.366], "mean_distance_from_H_to_its_1_nearest_O_Å": [0.972, 0.973, 0.974]}, "charge_-2": {"change_in_formation_energy_meV": [124, 0, -129], "mean_distance_from_La_to_its_7_nearest_O_Å": [2.383, 2.382, 2.381], "mean_distance_from_H_to_its_2_nearest_Hf_Å": [2.081, 2.076, 2.067]}}}, "run_times": ["HSE06 relaxation and search for lower states of the perfect supercell, in the DFT code (144 atoms): 42 s on one H200.", "HSE06 relaxation and search for lower states, in the DFT code, 4 runs (145 atoms): 46 to 55 s each on one H100.", "HSE06 relaxations and searches for lower states under strain of the perfect supercell, in the DFT code, 2 runs (144 atoms): 76 to 92 s each on one H200.", "HSE06 relaxations and searches for lower states under strain of the perfect supercell, in the DFT code (144 atoms): 138 s on one H100.", "HSE06 relaxations and searches for lower states under strain, in the DFT code, 3 runs (145 atoms): 284 to 310 s each on one H100.", "DD-r²SCAN relaxation and search for lower states of the perfect supercell, in the DFT code (144 atoms): 56 s on one H200.", "DD-r²SCAN relaxation and search for lower states, in the DFT code, 3 runs (145 atoms): 58 to 83 s each on one H100.", "r²SCAN relaxation and search for lower states of the perfect supercell, in the DFT code (144 atoms): 178 s on 16 vCPUs (AMD EPYC).", "r²SCAN relaxation and search for lower states, in the DFT code, 3 runs (145 atoms): 213 to 420 s each on 16 vCPUs (AMD EPYC, AMD EPYC 9755, Intel Xeon)."]}